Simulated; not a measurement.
{"property": "ideal tensile strength", "host": "BaF2", "host_structure": "fluorite-type", "load": "tension along [1 0 0]", "series": ["Ideal strengths of fluorite-type BaF2", "The ideal strength of fluorite-type crystals in tension along [1 0 0]"], "definition": "The crystal is stretched along [1 0 0], which is z, with its atoms and the other five stresses relaxed. The x axis is along [0 1 0]. The ideal strength is the first peak of the true stress against the engineering strain, along a path that keeps the cell's periodicity and the symmetry that the load leaves. It is an upper bound for a crystal with no defects, and real ones usually fail far below it.", "method": "r²SCAN, PBEsol and RPBE each relaxed the crystal and followed its own path, in VASP 6.6.1 (a patched build), in a cell of 3 atoms with 512 k-points and Gaussian smearing of 0.07 eV. All values are from plane waves to 600 eV and the PAW datasets Ba_sv_GW and F_GW_new. Stresses were corrected for the basis's Pulay stress. An optimiser of ours relaxed whatever the load's symmetry leaves free, until what was left should change the stress by about 1% or 0.02 GPa, though a point, even the peak, can be some 6% high where the crystal is about to give way. The highest point was then nudged, within that symmetry, and relaxed again more tightly. A fall of under 2% or 0.03 GPa isn't counted as a peak. The peak is the highest calculated point, so its strain can be off by half a step, and its stress can be about 2% low. HSE06 is a single point at r²SCAN's peak, on 125 k-points. Its stress is the slope of its energy along that path, with r²SCAN's change to the finer mesh added, so it only estimates its own peak. The runs had no spin. r²SCAN's path was tested near its highest stress, and further back if it was unstable there. The test took the phonons by finite displacements (Phonopy), at the 8 wavevectors of a supercell of 24 atoms with 16 k-points, and long waves in every direction from the elastic constants under that stress. It misses instabilities at other wavevectors, and any that has healed by that strain. Wavevectors are in the conventional cell's reciprocal vectors. A long wave's stiffness isn't given where a phonon at Γ is imaginary. Gaps are those on the k-mesh. There is no spin–orbit coupling, zero-point motion or temperature.", "known_errors": "On the cases calculated so far, the main method missed its check against published measurements, most of them taken from abstracts or at second hand: the limit in tension should be at least the strength of the best whiskers, nanowires and sheets, and was 2.4 times that at the median of 31 axes. But it was over 10% below in 5, mostly fcc metals along [1 1 0], whose measurements are themselves doubtful. Over all, the order was right in 84% of the pairs whose measurements differ by over 30%. In a sample of cases, a finer k-mesh with less smearing moved most peaks by under 1%, but several metals' by up to 7%. Where a curve pauses, the mesh can also decide whether that pause counts as the first peak, and so change the value severalfold. Single points in a second code, our DFT code, on the same structures gave most peak stresses within 2%, and all over 1 GPa within 6%. Where PBEsol's peak was estimated in the same way as HSE06's, as a test, it missed that functional's own by 1% at the median, but by over 10% in a few cases.", "peak_stress_GPa": {"r2SCAN": 29.7, "PBEsol": 29.4, "RPBE": 22.0, "HSE06": 28.8}, "agreement": "The methods span 7.7 GPa, or 28% of their mean size.", "strain_at_the_peak_percent": {"r2SCAN": 50.0, "PBEsol": 50.0, "RPBE": 47.5}, "how_the_path_ends": {"r2SCAN, PBEsol and RPBE": "The stress passes through a smooth peak."}, "earlier_instability": "In r²SCAN the path becomes unstable at about 17.3% strain and 12.8 GPa, which is 43% of its highest stress, by a soft phonon at q = (1, 0, 0). Beyond that the crystal would leave this path. It may fail there, or turn into a less symmetric form that carries more, which wasn't followed.", "peak_stress_over_modulus_under_this_load_r2SCAN": 0.455, "unstrained_crystal": {"space_group": "Fm-3m (225)", "conventional_cell_to_which_the_indices_refer": {"r2SCAN": {"a_ang": 6.194}, "PBEsol": {"a_ang": 6.139}, "RPBE": {"a_ang": 6.359}}, "modulus_under_this_load_from_the_elastic_constants_r2SCAN_GPa": 65, "the_same_from_a_parabola_through_the_path's_first_three_points_r2SCAN_GPa": 65, "structure_r2SCAN": {"cell_ang": [[3.097, 3.097, 0.0], [0.0, 3.097, 3.097], [3.097, 0.0, 3.097]], "atoms_ang": ["Ba 0.000 0.000 0.000", "F 1.549 1.549 1.549", "F 4.646 4.646 4.646"]}}, "path_r2SCAN": {"columns": ["strain_percent", "stress_GPa", "energy_meV_per_atom", "volume_change_percent", "strain_along_x_percent", "strain_along_y_percent", "the_F–F_bond_that_stretches_most_ang", "gap_eV"], "rows": ["0.0 | 0.0 | 0.0 | 0.0 | 0.0 | 0.0 | 3.097 | 7.41", "1.0 | 0.65 | 0.4 | 0.3 | -0.3 | -0.3 | 3.128 | 7.38", "2.5 | 1.65 | 2.5 | 0.9 | -0.8 | -0.8 | 3.175 | 7.34", "5.0 | 3.37 | 10.0 | 1.8 | -1.6 | -1.6 | 3.252 | 7.22", "7.5 | 5.13 | 22.6 | 2.6 | -2.3 | -2.3 | 3.33 | 7.07", "10.0 | 6.99 | 40.3 | 3.5 | -3.0 | -3.0 | 3.407 | 6.89", "12.5 | 8.92 | 63.3 | 4.5 | -3.6 | -3.6 | 3.484 | 6.68", "15.0 | 10.9 | 91.6 | 5.5 | -4.2 | -4.2 | 3.562 | 6.44", "17.5 | 13.0 | 125.3 | 6.7 | -4.7 | -4.7 | 3.639 | 6.19", "20.0 | 15.1 | 164.5 | 8.0 | -5.1 | -5.1 | 3.717 | 5.91", "22.5 | 17.1 | 209.0 | 9.5 | -5.5 | -5.5 | 3.794 | 5.62", "25.0 | 19.1 | 258.9 | 11.2 | -5.7 | -5.7 | 3.872 | 5.34", "27.5 | 21.0 | 313.8 | 13.0 | -5.8 | -5.8 | 3.949 | 5.06", "30.0 | 22.8 | 373.7 | 14.9 | -6.0 | -6.0 | 4.026 | 4.78", "32.5 | 24.4 | 438.1 | 17.1 | -6.0 | -6.0 | 4.104 | 4.5", "35.0 | 25.8 | 506.7 | 19.6 | -5.9 | -5.9 | 4.181 | 4.24", "37.5 | 27.0 | 579.2 | 22.4 | -5.6 | -5.6 | 4.259 | 3.98", "40.0 | 27.9 | 655.0 | 25.7 | -5.2 | -5.2 | 4.336 | 3.75", "42.5 | 28.6 | 733.8 | 29.2 | -4.8 | -4.8 | 4.414 | 3.52", "45.0 | 29.1 | 815.1 | 32.8 | -4.3 | -4.3 | 4.491 | 3.3", "47.5 | 29.5 | 898.5 | 36.4 | -3.8 | -3.8 | 4.568 | 3.08", "50.0 | 29.7 | 983.7 | 40.5 | -3.2 | -3.2 | 4.646 | 2.88", "52.5 | 29.7 | 1070.1 | 44.8 | -2.6 | -2.6 | 4.723 | 2.69", "55.0 | 29.4 | 1157.4 | 49.5 | -1.8 | -1.8 | 4.801 | 2.52", "57.5 | 29.0 | 1245.3 | 54.5 | -0.9 | -0.9 | 4.878 | 2.36"]}, "tests_of_stability_r2SCAN": {"columns": ["strain_percent", "lowest_phonon", "stiffness_of_the_softest_long_wave_GPa"], "rows": ["10.0 | 1.87 THz at q = (0.5, 0.5, -0.5) | 19.8", "15.0 | 1.75 THz at q = (0.5, 0.5, -0.5) | 13.6", "17.5 | 0.64i THz at q = (1, 0, 0) | 10.0", "27.5 | 4.46i THz at q = (1, 0, 0) | –", "42.5 | 6.74i THz at q = (1, 0, 0) | –"]}, "path_PBEsol_strain_percent_and_stress_GPa": "0.0 0.0; 1.0 0.67; 2.5 1.7; 5.0 3.45; 7.5 5.28; 10.0 7.17; 12.5 9.14; 15.0 11.2; 17.5 13.2; 20.0 15.3; 22.5 17.3; 25.0 19.3; 27.5 21.2; 30.0 22.9; 32.5 24.5; 35.0 25.9; 37.5 27.0; 40.0 27.9; 42.5 28.5; 45.0 28.9; 47.5 29.3; 50.0 29.4; 52.5 29.4; 55.0 29.1; 57.5 28.7", "path_RPBE_strain_percent_and_stress_GPa": "0.0 0.0; 1.0 0.63; 2.5 1.57; 5.0 3.17; 7.5 4.8; 10.0 6.44; 12.5 8.11; 15.0 9.77; 17.5 11.4; 20.0 13.0; 22.5 14.5; 25.0 15.9; 27.5 17.2; 30.0 18.4; 32.5 19.4; 35.0 20.1; 37.5 20.8; 40.0 21.3; 42.5 21.7; 45.0 21.9; 47.5 22.0; 50.0 21.9; 52.5 21.8; 55.0 21.6; 57.5 21.3", "at_the_highest_stress_r2SCAN": {"space_group": "I4/mmm (139)", "stresses_xx_yy_zz_yz_xz_xy_GPa_tension_positive": [-0.01, -0.01, 29.7, 0.0, 0.0, 0.0], "bonds_in_the_cell_with_their_lengths_unstrained_and_here_ang": ["2 F–F: 3.10 to 4.65", "8 Ba–F: 2.68 to 3.14", "4 F–F: 3.10 to 3.00"], "structure": {"cell_ang": [[2.997, 2.997, 0.0], [0.0, 2.997, 4.646], [2.997, 0.0, 4.646]], "atoms_ang": ["Ba 0.000 0.000 0.000", "F 1.499 1.499 2.323", "F 4.496 4.496 6.969"]}}, "gaps_there_on_HSE06's_mesh_eV": {"HSE06": 4.07, "r2SCAN": 2.9}, "run_times": ["r²SCAN relaxation of the crystal, in VASP (3 atoms): 126 s on 16 vCPUs (AMD EPYC).", "r²SCAN relaxations along the path, in VASP (3 atoms): 706 s on 16 vCPUs (AMD EPYC).", "HSE06 single point at the peak, in VASP (3 atoms): 376 s on 32 vCPUs (Intel Xeon).", "r²SCAN single point at the peak, in VASP (3 atoms): 25 s on 16 vCPUs (AMD EPYC).", "r²SCAN phonons and stiffness of the unstrained crystal, in VASP (24 atoms): 482 s on 32 vCPUs (AMD EPYC).", "r²SCAN phonons and stiffness of the strained crystal, in VASP, 5 runs (24 atoms): 277 to 604 s each on 32 vCPUs (AMD EPYC, Intel Xeon).", "PBEsol relaxation of the crystal, in VASP (3 atoms): 22 s on 16 vCPUs (Intel Xeon).", "PBEsol relaxations along the path, in VASP (3 atoms): 291 s on 16 vCPUs (AMD EPYC).", "RPBE relaxation of the crystal, in VASP (3 atoms): 27 s on 16 vCPUs (AMD EPYC).", "RPBE relaxations along the path, in VASP (3 atoms): 358 s on 16 vCPUs (AMD EPYC)."]}